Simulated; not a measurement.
{"subject": "Diffusion of Pd along the Σ5 (210)[001] symmetric tilt boundary of Ir (fcc)", "series": ["Solutes and the host's own atoms diffusing along the Σ5 (210)[001] symmetric tilt boundary of Ir (fcc), in which the moving element changes", "Diffusion of Pd along grain boundaries of Ir (fcc), in which the boundary changes", "Diffusion of Pd along the Σ5 (210)[001] symmetric tilt boundary of metals, in which the host changes"], "method": "Plane-wave PAW r²SCAN, at a cutoff of 570 eV, with no spin–orbit coupling, zero-point energy, tunnelling or entropy. The periodic cell has 150 sites and one defect, 8.6 Å from its images. Its size is fixed, as are the atoms at its second boundary, 13.3 Å away. The perfect crystal's cell has 108 sites, and meshes that are about as dense. A learned potential proposed the defect's forms and the hops between them, some of several atoms at once, within about 4.5 Å of the boundary. An optimiser of ours then relaxed on r²SCAN's forces the forms that might be lowest, and the forms and saddles of the lowest routes, aiming at 0.03 eV/Å, on 5 k-points and with a Gaussian smearing of 0.25 eV. Those runs had no spin. It passed by those of the host's hops that the potential, corrected by the case's DFT results, put about 0.3 eV or more under their route's top. Hops in which atoms pass from site to site in a ring round the cell were left out. Each relaxed hop was traced from end to end, in steps that move no atom by more than about 1 Å, so a short one may have no points but its ends and its top. No frequencies were calculated. Each energy is a single point on 25 k-points, with a search for lower electronic states, extrapolated from a smearing of 0.15 eV. There the program solves a few k-points and interpolates to the rest, and the search's trials take a coarser mesh. The other methods are such single points on r²SCAN's deciding structures, on 25 k-points, scaled to their own volume of Ir: PBEsol (360 eV, lengths × 0.9959) and RPBE (360 eV, lengths × 1.011). Lengths, charges and moments are r²SCAN's. A route is a chain of hops that carries Pd on without end, at least partly along the named direction, and its migration barrier is its highest point over that defect's lowest form. A guest and its vacancy or extra atom travel together, within about half the cell's width, so routes on which they part are left out. Each activation energy counts from the lowest state in its own cell, so where the boundary binds the mover it can have a higher one than the crystal and still carry more. An activation energy adds the cost of forming that defect from the lowest state of Pd in the same cell, with the host's atoms taken from or given to the perfect crystal.", "known_errors": "In random cases without a gap, a second search, twice as hard and on another potential, changed the easiest direction's value by 0.03 eV on average (2% of the mean value), and by over 0.1 eV in 4 of 32, and the other direction's by 0.02 eV on average (1% of the mean value), and by over 0.1 eV in 3 of 32. In tests, mostly of metals' grain boundaries, a new search in a cell of about twice the area changed the easiest direction's value by 0.15 eV on average (8% of the mean value), and by over 0.1 eV in 7 of 12, and the other direction's by 0.13 eV on average (6% of the mean value), and by over 0.1 eV in 3 of 11. One ordered boundary or interface at 0 K isn't a real one, which is more disordered and has many routes.", "lab_check": "This sort missed its lab check, of activation energies in metals. Differences between guests in one metal were off by 0.41 eV, or 148% of their measured size. Differences between metals' self-diffusion were off by 0.50 eV, or 54% of their measured size. Most guests' measurements are of the triple product, which includes segregation, and were compared with the route's top over the guest in the perfect crystal. The median of three of our higher-energy boundaries stood for a polycrystal. Each was taken in its easiest direction, though a real polycrystal needs the harder ones too.", "clean_boundary": {"method": "r²SCAN", "crystal": "fcc", "sigma": 5, "disorientation_deg": 36.87, "energy_J_m2": 1.634, "excess_volume_A": 0.4, "work_of_separation_J_m2": 5.07, "roomiest_hole_radius_A": 2.25, "roomiest_hole_radius_in_the_bulk_A": 1.92, "repeat_in_coincidence_cells": 1, "found_by": "A search of 5,099 trials on interatomic potentials, ranked by the learned PET-MAD, varied the grains' slide, the boundary's number of atoms and its repeat, at the crystal's composition. r²SCAN relaxed the lowest candidates, and this is the lowest of those that ended soundly, or the simplest that ties with it."}, "in_the_perfect_crystal": [{"defect": "Pd on a site", "searched": {"PET-MAD": {"starts": 5, "forms": 1}, "r²SCAN": {"forms": 1}}, "forms": [{"form": "A", "Pd": {"neighbours_A": {"Ir": [2.74, 2.74, 2.74, 2.74, 2.74, 2.74, 2.74, 2.74, 2.74, 2.74, 2.74, 2.74]}, "next_atom_beyond_those_A": 3.83, "Voronoi_volume_A3": 14.5, "from_the_nearest_Ir_site_A": 0.0, "Bader_charge_e": 0.05}, "over_the_lowest_form_eV": {"r²SCAN": 0.0}}], "lowest_form_over_the_lowest_state_of_Pd_here_eV": {"r²SCAN": 0.0, "PBEsol": 0.0, "RPBE": 0.0}}, {"defect": "Pd in place of Ir, with one Ir vacancy", "searched": {"PET-MAD": {"starts": 20, "forms": 4, "paths": 10}, "r²SCAN": {"forms": 3, "paths": 2, "further_tops_looked_at": 1}}, "forms": [{"form": "A", "Pd": {"neighbours_A": {"Ir": [2.69, 2.69, 2.69, 2.69, 2.72, 2.72, 2.77, 2.77, 2.77, 2.77, 2.83]}, "next_atom_beyond_those_A": 3.74, "Voronoi_volume_A3": 15.8, "from_the_nearest_Ir_site_A": 0.1, "Bader_charge_e": 0.05}, "emptiest_Ir_site_before_it_was_emptied": {"neighbours_A": {"Ir": [2.72, 2.72, 2.72, 2.72, 2.72, 2.72, 2.72, 2.72, 2.72, 2.72, 2.72, 2.72]}, "next_atom_beyond_those_A": 3.84, "Voronoi_volume_A3": 14.2}, "nearest_atom_to_that_site_now_A": 2.62, "Pd_to_that_A": 2.62, "over_the_lowest_form_eV": {"r²SCAN": 0.0}}, {"form": "B", "Pd": {"neighbours_A": {"Ir": [2.74, 2.74, 2.74, 2.74, 2.74, 2.74, 2.74, 2.74, 2.75, 2.75, 2.75, 2.75]}, "next_atom_beyond_those_A": 3.83, "Voronoi_volume_A3": 14.6, "from_the_nearest_Ir_site_A": 0.01, "Bader_charge_e": 0.04}, "emptiest_Ir_site_before_it_was_emptied": {"neighbours_A": {"Ir": [2.72, 2.72, 2.72, 2.72, 2.72, 2.72, 2.72, 2.72, 2.72, 2.72, 2.72, 2.72]}, "next_atom_beyond_those_A": 3.84, "Voronoi_volume_A3": 14.2}, "nearest_atom_to_that_site_now_A": 2.65, "Pd_to_that_A": 4.7, "over_the_lowest_form_eV": {"r²SCAN": 0.05}}, {"form": "C", "Pd": {"neighbours_A": {"Ir": [2.74, 2.74, 2.74, 2.74, 2.74, 2.74, 2.74, 2.74, 2.74, 2.74, 2.75, 2.8]}, "next_atom_beyond_those_A": 3.83, "Voronoi_volume_A3": 14.6, "from_the_nearest_Ir_site_A": 0.0, "Bader_charge_e": 0.06}, "emptiest_Ir_site_before_it_was_emptied": {"neighbours_A": {"Ir": [2.72, 2.72, 2.72, 2.72, 2.72, 2.72, 2.72, 2.72, 2.72, 2.72, 2.72, 2.72]}, "next_atom_beyond_those_A": 3.84, "Voronoi_volume_A3": 14.2}, "nearest_atom_to_that_site_now_A": 2.64, "Pd_to_that_A": 5.44, "over_the_lowest_form_eV": {"r²SCAN": 0.09}}], "lowest_form_over_the_lowest_state_of_Pd_here_eV": {"r²SCAN": 1.56, "PBEsol": 1.8, "RPBE": 1.47}, "main_hops": [{"hop": 1, "between_forms": ["A", "A"], "atoms_that_move_A": [["Pd", 2.53]], "Pd_at_the_top": {"neighbours_A": {"Ir": [2.5, 2.5, 2.5, 2.5, 2.96, 2.96, 2.96, 2.96]}, "next_atom_beyond_those_A": 3.57, "Voronoi_volume_A3": 18.0, "Bader_charge_e": 0.09}, "top_over_its_two_ends_eV": {"r²SCAN": [1.69, 1.69]}, "top_over_the_lowest_form_eV": {"r²SCAN": 1.69}}, {"hop": 2, "between_forms": ["A", "B"], "atoms_that_move_A": [["Ir", 2.62]], "Ir_at_the_top": {"neighbours_A": {"Ir": [2.48, 2.49, 2.49, 2.5, 2.87, 2.92, 2.92, 2.93]}, "next_atom_beyond_those_A": 3.53, "Voronoi_volume_A3": 17.7, "Bader_charge_e": 0.09}, "top_over_its_two_ends_eV": {"r²SCAN": [2.6, 2.55]}, "top_over_the_lowest_form_eV": {"r²SCAN": 2.6}}], "lowest_route_in_any_direction": {"hops_in_a_repeat": 7, "repeat_A": 2.72, "highest_hop": 2, "migration_barrier_eV": {"r²SCAN": 2.6, "PBEsol": 2.74, "RPBE": 2.44}}}, {"defect": "Pd as an interstitial, or on a site beside an interstitial Ir atom", "not_calculated": "The learned potential put this defect's forms, and any routes that it found, over 1 eV above another's."}], "at_the_boundary": [{"defect": "Pd on a site", "searched": {"PET-MAD": {"starts": 26, "forms": 10}, "r²SCAN": {"forms": 1}}, "forms": [{"form": "A", "Pd": {"height_A": 0.03, "neighbours_A": {"Ir": [2.84, 2.84, 2.84, 2.85, 2.85, 2.86, 2.86, 2.86, 2.87, 2.87, 2.94, 2.94]}, "next_atom_beyond_those_A": 3.84, "Voronoi_volume_A3": 17.3, "from_the_nearest_Ir_site_A": 0.02, "Bader_charge_e": 0.05}, "over_the_lowest_form_eV": {"r²SCAN": 0.0}}], "lowest_form_over_the_lowest_state_of_Pd_here_eV": {"r²SCAN": 0.0, "PBEsol": 0.0, "RPBE": 0.0}}, {"defect": "Pd in place of Ir, with one Ir vacancy", "searched": {"PET-MAD": {"starts": 224, "forms": 246, "paths": 1071}, "r²SCAN": {"forms": 29, "paths": 15, "further_tops_looked_at": 22}}, "forms": [{"form": "A", "Pd": {"height_A": 0.05, "neighbours_A": {"Ir": [2.83, 2.83, 2.84, 2.84, 2.85, 2.85, 2.85, 2.87, 2.89, 2.93, 2.94, 2.96]}, "next_atom_beyond_those_A": 3.83, "Voronoi_volume_A3": 17.4, "from_the_nearest_Ir_site_A": 0.03, "Bader_charge_e": 0.05}, "emptiest_Ir_site_before_it_was_emptied": {"height_A": 3.71, "neighbours_A": {"Ir": [2.64, 2.69, 2.69, 2.7, 2.7, 2.71, 2.72, 2.72, 2.74, 2.74, 2.77, 2.77]}, "next_atom_beyond_those_A": 3.79, "Voronoi_volume_A3": 14.2}, "nearest_atom_to_that_site_now_A": 2.5, "Pd_to_that_A": 4.91, "over_the_lowest_form_eV": {"r²SCAN": 0.0}}, {"form": "B", "Pd": {"height_A": 0.77, "neighbours_A": {"Ir": [2.75, 2.78, 2.78, 2.78, 2.79, 2.8, 2.82, 2.82, 2.93]}, "next_atom_beyond_those_A": 3.69, "Voronoi_volume_A3": 19.4, "from_the_nearest_Ir_site_A": 0.4, "Bader_charge_e": 0.1}, "emptiest_Ir_site_before_it_was_emptied": {"height_A": 1.23, "neighbours_A": {"Ir": [2.41, 2.62, 2.62, 2.63, 2.64, 2.69, 2.69, 2.81, 2.87, 2.87]}, "next_atom_beyond_those_A": 3.68, "Voronoi_volume_A3": 15.0}, "nearest_atom_to_that_site_now_A": 2.0, "Pd_to_that_A": 2.0, "over_the_lowest_form_eV": {"r²SCAN": 0.18}}, {"form": "C", "Pd": {"height_A": 1.71, "neighbours_A": {"Ir": [2.72, 2.72, 2.75, 2.76, 2.79, 2.79, 2.82, 2.85, 2.85, 2.89]}, "next_atom_beyond_those_A": 3.54, "Voronoi_volume_A3": 17.5, "from_the_nearest_Ir_site_A": 0.15, "Bader_charge_e": 0.05}, "emptiest_Ir_site_before_it_was_emptied": {"height_A": 1.17, "neighbours_A": {"Ir": [2.41, 2.62, 2.62, 2.62, 2.64, 2.69, 2.69, 2.83, 2.85, 2.85]}, "next_atom_beyond_those_A": 3.68, "Voronoi_volume_A3": 14.9}, "nearest_atom_to_that_site_now_A": 2.21, "Pd_to_that_A": 2.53, "over_the_lowest_form_eV": {"r²SCAN": 0.23}}, {"form": "D", "Pd": {"height_A": 0.0, "neighbours_A": {"Ir": [2.81, 2.81, 2.81, 2.82, 2.84, 2.85, 2.88, 2.89, 2.89, 2.92, 2.96]}, "next_atom_beyond_those_A": 3.83, "Voronoi_volume_A3": 18.7, "from_the_nearest_Ir_site_A": 0.04, "Bader_charge_e": 0.06}, "emptiest_Ir_site_before_it_was_emptied": {"height_A": 1.84, "neighbours_A": {"Ir": [2.62, 2.69, 2.69, 2.74, 2.74, 2.74, 2.75, 2.77, 2.77, 2.8, 2.8]}, "next_atom_beyond_those_A": 3.74, "Voronoi_volume_A3": 15.5}, "nearest_atom_to_that_site_now_A": 2.56, "Pd_to_that_A": 2.8, "over_the_lowest_form_eV": {"r²SCAN": 0.45}}, {"form": "E", "Pd": {"height_A": 1.69, "neighbours_A": {"Ir": [2.67, 2.71, 2.73, 2.76, 2.78, 2.79, 2.8, 2.8, 2.81, 2.86, 2.89]}, "next_atom_beyond_those_A": 3.58, "Voronoi_volume_A3": 16.2, "from_the_nearest_Ir_site_A": 0.15, "Bader_charge_e": 0.05}, "emptiest_Ir_site_before_it_was_emptied": {"height_A": 1.23, "neighbours_A": {"Ir": [2.41, 2.62, 2.62, 2.63, 2.64, 2.69, 2.69, 2.81, 2.87, 2.87]}, "next_atom_beyond_those_A": 3.68, "Voronoi_volume_A3": 15.0}, "nearest_atom_to_that_site_now_A": 2.18, "Pd_to_that_A": 3.9, "over_the_lowest_form_eV": {"r²SCAN": 0.45}}, {"form": "F", "Pd": {"height_A": 1.73, "neighbours_A": {"Ir": [2.67, 2.71, 2.73, 2.76, 2.77, 2.79, 2.79, 2.83, 2.86, 2.87]}, "next_atom_beyond_those_A": 3.68, "Voronoi_volume_A3": 18.2, "from_the_nearest_Ir_site_A": 0.11, "Bader_charge_e": 0.07}, "emptiest_Ir_site_before_it_was_emptied": {"height_A": 0.02, "neighbours_A": {"Ir": [2.8, 2.8, 2.8, 2.8, 2.81, 2.83, 2.85, 2.85, 2.87, 2.87, 2.92, 2.94]}, "next_atom_beyond_those_A": 3.84, "Voronoi_volume_A3": 16.9}, "nearest_atom_to_that_site_now_A": 2.7, "Pd_to_that_A": 2.7, "over_the_lowest_form_eV": {"r²SCAN": 0.78}}, {"form": "G", "Pd": {"height_A": 1.24, "neighbours_A": {"Ir": [2.46, 2.55, 2.57, 2.67, 2.74, 2.81, 2.9, 2.91, 2.99]}, "next_atom_beyond_those_A": 3.26, "Voronoi_volume_A3": 16.2, "from_the_nearest_Ir_site_A": 0.36, "Bader_charge_e": -0.02}, "emptiest_Ir_site_before_it_was_emptied": {"height_A": 1.17, "neighbours_A": {"Ir": [2.41, 2.62, 2.62, 2.62, 2.64, 2.69, 2.69, 2.83, 2.85, 2.85]}, "next_atom_beyond_those_A": 3.68, "Voronoi_volume_A3": 14.9}, "nearest_atom_to_that_site_now_A": 1.8, "Pd_to_that_A": 4.4, "host_atoms_well_off_their_sites": 1, "over_the_lowest_form_eV": {"r²SCAN": 1.13}}, {"form": "H", "Pd": {"height_A": 1.06, "neighbours_A": {"Ir": [2.45, 2.66, 2.68, 2.68, 2.72, 2.73, 2.77, 2.8, 2.95, 3.06]}, "next_atom_beyond_those_A": 3.69, "Voronoi_volume_A3": 16.1, "from_the_nearest_Ir_site_A": 0.23, "Bader_charge_e": 0.02}, "emptiest_Ir_site_before_it_was_emptied": {"height_A": 1.23, "neighbours_A": {"Ir": [2.41, 2.62, 2.62, 2.63, 2.64, 2.69, 2.69, 2.81, 2.87, 2.87]}, "next_atom_beyond_those_A": 3.68, "Voronoi_volume_A3": 15.0}, "nearest_atom_to_that_site_now_A": 1.92, "Pd_to_that_A": 5.09, "host_atoms_well_off_their_sites": 1, "over_the_lowest_form_eV": {"r²SCAN": 1.29}}], "lowest_form_over_the_lowest_state_of_Pd_here_eV": {"r²SCAN": 1.27, "PBEsol": 1.53, "RPBE": 1.22}, "main_hops": [{"hop": 1, "between_forms": ["D", "F"], "atoms_that_move_A": [["Pd", 2.7]], "Pd_at_the_top": {"height_A": 0.66, "neighbours_A": {"Ir": [2.56, 2.61, 2.7, 2.78, 2.84, 2.89, 3.12, 3.23]}, "next_atom_beyond_those_A": 3.38, "Voronoi_volume_A3": 20.5, "Bader_charge_e": 0.11}, "top_over_its_two_ends_eV": {"r²SCAN": [0.87, 0.54]}, "top_over_the_lowest_form_eV": {"r²SCAN": 1.32}}, {"hop": 2, "between_forms": ["G", "C"], "atoms_that_move_A": [["Pd", 2.17], ["Ir", 1.85]], "Pd_at_the_top": {"height_A": 1.33, "neighbours_A": {"Ir": [2.53, 2.54, 2.61, 2.63, 2.63, 2.72]}, "next_atom_beyond_those_A": 3.08, "Voronoi_volume_A3": 17.5, "Bader_charge_e": 0.03}, "top_over_its_two_ends_eV": {"r²SCAN": [0.65, 1.55]}, "top_over_the_lowest_form_eV": {"r²SCAN": 1.78}}, {"hop": 3, "between_forms": ["F", "E"], "atoms_that_move_A": [["Ir", 2.73]], "Ir_at_the_top": {"height_A": 0.81, "neighbours_A": {"Ir": [2.34, 2.44, 2.45]}, "next_atom_beyond_those_A": 2.78, "Voronoi_volume_A3": 19.7, "Bader_charge_e": 0.06}, "top_over_its_two_ends_eV": {"r²SCAN": [1.07, 1.4]}, "top_over_the_lowest_form_eV": {"r²SCAN": 1.85}}, {"hop": 4, "between_forms": ["one that isn't listed", "B"], "atoms_that_move_A": [["Ir", 2.71]], "Ir_at_the_top": {"height_A": 1.22, "neighbours_A": {"Pd": [2.48], "Ir": [2.53, 2.55, 2.58, 2.84, 2.85]}, "next_atom_beyond_those_A": 3.2, "Voronoi_volume_A3": 18.6, "Bader_charge_e": 0.05}, "top_over_the_lowest_form_eV": {"r²SCAN": 1.91}}, {"hop": 5, "between_forms": ["one that isn't listed", "one that isn't listed"], "atoms_that_move_A": [["Ir", 2.0]], "Ir_at_the_top": {"height_A": 1.17, "neighbours_A": {"Ir": [2.45, 2.54, 2.58, 2.59, 2.79, 2.88]}, "next_atom_beyond_those_A": 3.16, "Voronoi_volume_A3": 18.6, "Bader_charge_e": 0.04}, "top_over_the_lowest_form_eV": {"r²SCAN": 1.93}}, {"hop": 6, "between_forms": ["one that isn't listed", "one that isn't listed"], "atoms_that_move_A": [["Ir", 2.19], ["Ir", 1.82]], "Ir_at_the_top": {"height_A": 1.29, "neighbours_A": {"Ir": [2.47, 2.53, 2.55, 2.58, 2.6, 2.61]}, "next_atom_beyond_those_A": 3.16, "Voronoi_volume_A3": 16.6, "Bader_charge_e": 0.02}, "top_over_the_lowest_form_eV": {"r²SCAN": 1.95}}, {"hop": 7, "between_forms": ["H", "B"], "atoms_that_move_A": [["Ir", 2.23], ["Ir", 1.93]], "Ir_at_the_top": {"height_A": 1.51, "neighbours_A": {"Ir": [2.42, 2.5, 2.5, 2.6, 2.67, 2.88], "Pd": [2.76]}, "next_atom_beyond_those_A": 3.16, "Voronoi_volume_A3": 16.5, "Bader_charge_e": 0.02}, "top_over_its_two_ends_eV": {"r²SCAN": [0.74, 1.85]}, "top_over_the_lowest_form_eV": {"r²SCAN": 2.03}}], "lowest_route_along_[001]": {"hops_in_a_repeat": 12, "repeat_A": {"[001]": 3.85, "[1-20]": 0.0}, "highest_hop": 3, "migration_barrier_eV": {"r²SCAN": 1.85, "PBEsol": 1.89, "RPBE": 1.67}}, "lowest_route_along_[1-20]": {"hops_in_a_repeat": 16, "repeat_A": {"[001]": 1.92, "[1-20]": 4.3}, "highest_hop": 7, "migration_barrier_eV": {"r²SCAN": 2.03, "PBEsol": 1.91, "RPBE": 1.82}}}, {"defect": "Pd as an interstitial, or on a site beside an interstitial Ir atom", "searched": {"PET-MAD": {"starts": 148, "forms": 46, "paths": 642}, "r²SCAN": {"forms": 4, "paths": 4, "further_tops_looked_at": 9}}, "forms": [{"form": "A", "Pd": {"height_A": 0.05, "neighbours_A": {"Ir": [2.74, 2.76, 2.78, 2.83, 2.87, 2.88, 2.91, 2.94, 2.95, 2.97, 3.02, 3.04, 3.07]}, "next_atom_beyond_those_A": 3.76, "Voronoi_volume_A3": 17.4, "from_the_nearest_Ir_site_A": 0.12, "Bader_charge_e": 0.08}, "Ir_atom_farthest_off_a_site": {"height_A": 0.06, "neighbours_A": {"Ir": [2.39, 2.4, 2.52, 2.54, 2.54, 2.55, 2.61, 2.75], "Pd": [2.74]}, "next_atom_beyond_those_A": 3.16, "Voronoi_volume_A3": 13.1, "from_the_nearest_Ir_site_A": 2.1}, "Pd_to_that_A": 2.74, "host_atoms_well_off_their_sites": 1, "over_the_lowest_form_eV": {"r²SCAN": 0.0}}, {"form": "B", "Pd": {"height_A": 0.04, "neighbours_A": {"Ir": [2.41, 2.41, 2.53, 2.53, 2.54, 2.54, 2.67, 2.76, 2.76]}, "next_atom_beyond_those_A": 3.18, "Voronoi_volume_A3": 13.3, "from_the_nearest_Ir_site_A": 2.11, "Bader_charge_e": -0.1}, "over_the_lowest_form_eV": {"r²SCAN": 0.49}}, {"form": "C", "Pd": {"height_A": 0.03, "neighbours_A": {"Ir": [2.33, 2.4, 2.41, 2.59, 2.59, 2.79, 2.83, 2.83]}, "next_atom_beyond_those_A": 3.3, "Voronoi_volume_A3": 15.2, "from_the_nearest_Ir_site_A": 1.22, "Bader_charge_e": 0.0}, "host_atoms_well_off_their_sites": 1, "over_the_lowest_form_eV": {"r²SCAN": 1.61}}], "lowest_form_over_the_lowest_state_of_Pd_here_eV": {"r²SCAN": 1.84, "PBEsol": 1.86, "RPBE": 1.64}, "main_hops": [{"hop": 1, "between_forms": ["C", "A"], "atoms_that_move_A": [["Ir", 1.69], ["Pd", 1.17]], "Pd_at_the_top": {"height_A": 0.03, "neighbours_A": {"Ir": [2.33, 2.4, 2.41, 2.59, 2.59, 2.79, 2.83, 2.83]}, "next_atom_beyond_those_A": 3.3, "Voronoi_volume_A3": 15.2, "Bader_charge_e": 0.0}, "top": "Its higher end, as no barrier was found between the two.", "top_over_its_two_ends_eV": {"r²SCAN": [0.0, 1.61]}, "top_over_the_lowest_form_eV": {"r²SCAN": 1.61}}, {"hop": 2, "between_forms": ["C", "B"], "atoms_that_move_A": [["Pd", 1.65], ["Ir", 1.11]], "Pd_at_the_top": {"height_A": 0.03, "neighbours_A": {"Ir": [2.35, 2.35, 2.5, 2.51, 2.68, 2.69, 2.97, 2.97, 3.0, 3.01]}, "next_atom_beyond_those_A": 3.67, "Voronoi_volume_A3": 14.4, "Bader_charge_e": -0.03}, "top_over_its_two_ends_eV": {"r²SCAN": [0.07, 1.19]}, "top_over_the_lowest_form_eV": {"r²SCAN": 1.68}}, {"hop": 3, "between_forms": ["A", "B"], "atoms_that_move_A": [["Ir", 2.52], ["Pd", 2.42]], "Pd_at_the_top": {"height_A": 0.04, "neighbours_A": {"Ir": [2.37, 2.48, 2.48, 2.56, 2.56, 2.81, 2.83, 2.92, 2.92]}, "next_atom_beyond_those_A": 3.39, "Voronoi_volume_A3": 15.2, "Bader_charge_e": 0.02}, "top_over_its_two_ends_eV": {"r²SCAN": [2.15, 1.66]}, "top_over_the_lowest_form_eV": {"r²SCAN": 2.15}}], "lowest_route_along_[001]": {"hops_in_a_repeat": 5, "repeat_A": {"[001]": 3.84, "[1-20]": 0.0}, "highest_hop": 2, "migration_barrier_eV": {"r²SCAN": 1.68, "PBEsol": 1.69, "RPBE": 1.61}}, "lowest_route_along_[1-20]": {"hops_in_a_repeat": 3, "repeat_A": {"[001]": 1.92, "[1-20]": 4.3}, "highest_hop": 3, "migration_barrier_eV": {"r²SCAN": 2.15, "PBEsol": 2.18, "RPBE": 2.04}}}], "result": {"in the perfect crystal": {"carried_in_r²SCAN_by": "Pd in place of Ir, with one Ir vacancy", "activation_energy_eV": {"r²SCAN": 4.17, "PBEsol": 4.54, "RPBE": 3.91}}, "along [001]": {"carried_in_r²SCAN_by": "Pd in place of Ir, with one Ir vacancy", "activation_energy_eV": {"r²SCAN": 3.12, "PBEsol": 3.43, "RPBE": 2.89}}, "along [1-20]": {"carried_in_r²SCAN_by": "Pd in place of Ir, with one Ir vacancy", "activation_energy_eV": {"r²SCAN": 3.3, "PBEsol": 3.44, "RPBE": 3.04}}, "segregation_energy_eV_negative_if_bound": {"r²SCAN": -0.57, "PBEsol": -0.52, "RPBE": -0.58}, "easiest_top_over_the_lowest_state_in_the_perfect_crystal_eV": {"r²SCAN": 2.55, "PBEsol": 2.9, "RPBE": 2.32}, "easiest_direction_less_the_perfect_crystal_eV": {"r²SCAN": -1.05, "PBEsol": -1.12, "RPBE": -1.02}, "agreement": "The methods agree on the sign. In r²SCAN, PBEsol and RPBE the activation energy is lower along the boundary. They span 0.10 eV, or 9% of the largest.", "with_the_segregation_energy_counted": {"about": "That difference plus the segregation energy is the change in the activation energy of the flux of Pd, while it's dilute and in equilibrium with the perfect crystal. A strongly bound one soon fills its sites, and then gains less.", "easiest_direction_less_the_perfect_crystal_eV": {"r²SCAN": -1.62, "PBEsol": -1.64, "RPBE": -1.59}, "agreement": "The methods agree on the sign. In r²SCAN, PBEsol and RPBE that flux has a lower activation energy along the boundary. They span 0.05 eV, or 3% of the largest."}, "log10_rates": {"about": "The common logarithm of (kT/h) exp(−E/kT), per second, with that activation energy as E. The prefactor is assumed, and entropies and correlation are left out, so it may be off by a few powers of ten.", "at_100_C": {"easiest direction": {"r²SCAN": -29.2, "PBEsol": -33.4, "RPBE": -26.1, "spread": 7.3}, "perfect crystal": {"r²SCAN": -43.4, "PBEsol": -48.4, "RPBE": -39.9, "spread": 8.5}}, "at_400_C": {"easiest direction": {"r²SCAN": -10.2, "PBEsol": -12.5, "RPBE": -8.5, "spread": 4.0}, "perfect crystal": {"r²SCAN": -18.1, "PBEsol": -20.8, "RPBE": -16.1, "spread": 4.7}}}}, "structures": {"of": "Pd in place of Ir, with one Ir vacancy, at the boundary, relaxed in r²SCAN", "cell_A": [[9.6125, 4.2988, 0.0], [0.0, 8.5976, 0.0], [0.0, 0.0, 26.6006]], "boundary_at_z_A": 13.3, "symbols": "Ir Ir Ir Ir Ir Ir Ir Ir Ir Ir Ir Ir Ir Ir Ir Ir Ir Ir Ir Ir Ir Ir Ir Ir Ir Ir Ir Ir Ir Ir Ir Ir Ir Ir Ir Ir Ir Ir Ir Ir Ir Ir Ir Ir Ir Ir Ir Ir Ir Ir Ir Ir Ir Ir Ir Ir Ir Ir Ir Ir Ir Ir Ir Ir Ir Ir Ir Ir Ir Ir Ir Ir Ir Ir Ir Ir Ir Ir Ir Ir Ir Ir Ir Ir Ir Ir Ir Ir Ir Ir Ir Ir Ir Ir Ir Ir Ir Ir Ir Ir Ir Ir Ir Ir Ir Ir Ir Ir Ir Ir Ir Ir Ir Ir Ir Ir Ir Ir Ir Ir Ir Ir Ir Ir Ir Ir Ir Ir Ir Ir Ir Ir Ir Ir Ir Ir Ir Ir Ir Ir Ir Ir Ir Ir Ir Ir Ir Ir Pd", "lowest_form_A": [[3.84, 0.48, 1.17], [3.84, 3.02, 1.84], [3.84, 3.0, 24.7], [3.84, 0.45, 25.37], [1.92, 2.21, 26.58], [5.77, 4.78, 1.17], [5.77, 7.32, 1.84], [5.77, 7.3, 24.7], [5.77, 4.75, 25.37], [3.84, 6.51, 26.58], [7.69, 9.08, 1.17], [7.69, 11.62, 1.84], [7.69, 11.59, 24.7], [7.69, 9.05, 25.37], [5.77, 10.81, 26.58], [9.61, 4.78, 1.17], [9.61, 7.32, 1.84], [9.61, 7.3, 24.7], [9.61, 4.75, 25.37], [7.69, 6.51, 26.58], [11.54, 9.08, 1.17], [11.54, 11.62, 1.84], [11.54, 11.59, 24.7], [11.54, 9.05, 25.37], [9.61, 10.81, 26.58], [1.92, 1.3, 2.75], [1.92, 3.86, 3.64], [3.85, 2.16, 4.46], [1.92, 0.44, 5.32], [1.93, 3.02, 6.23], [3.84, 1.31, 7.02], [3.87, 3.91, 7.93], [1.92, 2.18, 8.78], [3.84, 0.48, 9.6], [3.86, 3.07, 10.47], [1.9, 1.31, 11.35], [1.89, 3.87, 12.06], [1.91, 3.81, 14.46], [1.91, 1.27, 15.16], [3.85, 3.02, 16.04], [3.85, 0.44, 16.92], [1.93, 2.14, 17.74], [3.85, 3.87, 18.62], [3.85, 1.28, 19.52], [1.93, 2.99, 20.3], [1.92, 0.41, 21.21], [3.85, 2.13, 22.08], [1.92, 3.83, 22.89], [1.92, 1.27, 23.79], [3.84, 5.6, 2.75], [3.84, 8.16, 3.65], [5.77, 6.46, 4.46], [3.84, 4.74, 5.34], [3.84, 7.31, 6.24], [5.76, 5.61, 7.07], [5.76, 8.17, 7.93], [3.86, 6.45, 8.8], [5.76, 7.31, 10.49], [3.85, 5.6, 11.38], [3.83, 8.14, 12.05], [5.77, 6.4, 13.22], [3.85, 8.1, 14.46], [3.85, 5.57, 15.11], [5.77, 7.3, 16.04], [5.77, 4.72, 16.9], [3.85, 6.44, 17.74], [5.77, 8.16, 18.62], [5.77, 5.58, 19.52], [3.85, 7.29, 20.3], [3.85, 4.7, 21.2], [5.77, 6.43, 22.08], [3.85, 8.13, 22.89], [3.84, 5.57, 23.78], [5.77, 9.9, 2.75], [5.77, 12.46, 3.65], [7.69, 10.76, 4.46], [5.76, 9.03, 5.33], [5.76, 11.63, 6.26], [7.68, 9.91, 7.01], [7.66, 12.5, 7.94], [5.76, 10.8, 8.79], [7.69, 9.08, 9.59], [7.67, 11.65, 10.48], [5.78, 9.93, 11.34], [5.76, 12.54, 11.95], [7.71, 10.66, 13.3], [5.8, 12.42, 14.4], [5.78, 9.88, 15.16], [7.69, 11.59, 16.02], [7.69, 9.04, 16.94], [5.77, 10.74, 17.74], [7.69, 12.46, 18.61], [7.69, 9.88, 19.52], [5.77, 11.59, 20.3], [5.77, 9.0, 21.2], [7.69, 10.73, 22.08], [5.77, 12.43, 22.89], [5.77, 9.87, 23.79], [7.69, 5.6, 2.75], [7.69, 8.16, 3.64], [9.62, 6.46, 4.47], [7.69, 4.74, 5.34], [7.69, 7.31, 6.24], [9.62, 5.6, 7.01], [9.6, 8.19, 7.92], [7.66, 6.44, 8.8], [9.58, 4.78, 9.58], [9.6, 7.33, 10.48], [7.67, 5.6, 11.38], [7.69, 8.16, 12.05], [9.62, 6.4, 13.27], [7.7, 8.12, 14.46], [7.69, 5.58, 15.12], [9.61, 7.29, 16.04], [9.62, 4.74, 16.93], [7.69, 6.43, 17.74], [9.61, 8.16, 18.62], [9.62, 5.58, 19.52], [7.69, 7.29, 20.3], [7.69, 4.7, 21.21], [9.62, 6.43, 22.08], [7.69, 8.13, 22.89], [7.69, 5.57, 23.78], [9.61, 9.9, 2.75], [9.61, 12.46, 3.64], [11.53, 10.76, 4.47], [9.61, 9.03, 5.32], [9.6, 11.62, 6.23], [11.52, 9.9, 7.01], [11.54, 12.49, 7.92], [9.6, 10.77, 8.78], [11.56, 9.07, 9.58], [11.53, 11.62, 10.48], [9.6, 9.92, 11.39], [9.62, 12.46, 12.06], [11.54, 10.7, 13.26], [9.62, 12.4, 14.46], [9.62, 9.87, 15.13], [11.54, 11.6, 16.04], [11.54, 9.04, 16.93], [9.61, 10.74, 17.75], [11.54, 12.46, 18.62], [11.53, 9.88, 19.52], [9.62, 11.59, 20.3], [9.61, 9.0, 21.21], [11.54, 10.73, 22.08], [9.61, 12.43, 22.89], [9.61, 9.87, 23.79], [3.84, 2.11, 13.25]], "top_of_the_easiest_route_A": [[3.84, 0.48, 1.17], [3.84, 3.02, 1.84], [3.84, 3.0, 24.7], [3.84, 0.45, 25.37], [1.92, 2.21, 26.58], [5.77, 4.78, 1.17], [5.77, 7.32, 1.84], [5.77, 7.3, 24.7], [5.77, 4.75, 25.37], [3.84, 6.51, 26.58], [7.69, 9.08, 1.17], [7.69, 11.62, 1.84], [7.69, 11.59, 24.7], [7.69, 9.05, 25.37], [5.77, 10.81, 26.58], [9.61, 4.78, 1.17], [9.61, 7.32, 1.84], [9.61, 7.3, 24.7], [9.61, 4.75, 25.37], [7.69, 6.51, 26.58], [11.54, 9.08, 1.17], [11.54, 11.62, 1.84], [11.54, 11.59, 24.7], [11.54, 9.05, 25.37], [9.61, 10.81, 26.58], [1.92, 1.31, 2.76], [1.92, 3.88, 3.64], [3.85, 2.17, 4.47], [1.92, 0.46, 5.35], [1.92, 3.05, 6.22], [3.85, 1.35, 7.05], [3.84, 3.94, 7.91], [1.92, 2.23, 8.78], [3.85, 0.51, 9.71], [3.84, 3.08, 10.55], [1.79, 1.39, 11.35], [1.87, 3.92, 12.08], [1.9, 3.82, 14.45], [3.84, 2.96, 16.02], [3.85, 0.37, 16.87], [1.92, 2.09, 17.75], [3.84, 3.82, 18.63], [3.84, 1.24, 19.49], [1.92, 2.96, 20.3], [1.92, 0.38, 21.2], [3.85, 2.11, 22.08], [1.92, 3.81, 22.88], [1.92, 1.26, 23.79], [3.84, 5.61, 2.76], [3.85, 8.17, 3.65], [5.77, 6.48, 4.46], [3.84, 4.76, 5.34], [3.84, 7.36, 6.26], [5.76, 5.65, 7.02], [5.75, 8.23, 7.95], [3.84, 6.53, 8.85], [5.75, 4.82, 9.6], [5.73, 7.36, 10.58], [3.84, 5.61, 11.41], [3.86, 9.32, 12.49], [5.8, 6.35, 13.32], [3.88, 7.94, 14.38], [3.86, 5.47, 15.11], [5.77, 7.22, 16.02], [5.76, 4.68, 16.94], [3.85, 6.39, 17.74], [5.76, 8.12, 18.61], [5.77, 5.54, 19.52], [3.84, 7.26, 20.3], [3.85, 4.68, 21.2], [5.77, 6.41, 22.08], [3.84, 8.11, 22.89], [3.84, 5.56, 23.78], [5.77, 9.91, 2.76], [5.77, 12.47, 3.65], [7.69, 10.78, 4.46], [5.77, 9.06, 5.35], [5.77, 11.65, 6.23], [7.71, 9.96, 7.03], [7.69, 12.53, 7.92], [5.77, 10.82, 8.79], [7.69, 9.13, 9.59], [7.72, 11.69, 10.47], [5.92, 9.98, 11.36], [5.82, 12.52, 12.08], [7.7, 10.66, 13.33], [5.79, 12.35, 14.46], [5.74, 9.83, 15.11], [7.69, 11.53, 16.05], [7.69, 8.98, 16.94], [5.76, 10.68, 17.73], [7.7, 12.42, 18.62], [7.69, 9.84, 19.52], [5.78, 11.55, 20.29], [5.77, 8.98, 21.2], [7.69, 10.71, 22.08], [5.77, 12.41, 22.89], [5.77, 9.86, 23.78], [7.69, 5.61, 2.75], [7.69, 8.18, 3.65], [9.61, 6.48, 4.46], [7.69, 4.76, 5.33], [7.68, 7.36, 6.24], [9.6, 5.66, 7.03], [9.62, 8.24, 7.92], [7.66, 6.52, 8.79], [9.62, 4.82, 9.59], [9.59, 7.38, 10.46], [7.69, 5.65, 11.4], [7.7, 8.19, 12.07], [9.56, 6.44, 13.25], [7.69, 8.06, 14.48], [7.72, 5.53, 15.15], [9.63, 7.23, 16.04], [9.61, 4.68, 16.93], [7.69, 6.38, 17.76], [9.61, 8.12, 18.61], [9.61, 5.54, 19.52], [7.68, 7.26, 20.3], [7.69, 4.68, 21.21], [9.61, 6.41, 22.08], [7.69, 8.12, 22.89], [7.69, 5.56, 23.78], [9.61, 9.91, 2.75], [9.61, 12.48, 3.65], [11.54, 10.78, 4.46], [9.61, 9.06, 5.33], [9.62, 11.66, 6.24], [11.54, 9.95, 7.02], [11.56, 12.53, 7.95], [9.64, 10.82, 8.79], [11.55, 9.12, 9.6], [11.57, 11.66, 10.6], [9.6, 9.96, 11.41], [9.61, 12.52, 12.08], [11.52, 10.65, 13.33], [9.58, 12.33, 14.48], [9.59, 9.83, 15.17], [11.54, 11.53, 16.0], [11.54, 8.98, 16.94], [9.62, 10.69, 17.76], [11.54, 12.42, 18.6], [11.53, 9.85, 19.52], [9.62, 11.56, 20.31], [9.61, 8.98, 21.21], [11.54, 10.71, 22.08], [9.61, 12.42, 22.89], [9.61, 9.86, 23.79], [1.99, 1.22, 14.94]]}, "run_times": ["search for forms and paths on the learned potential PET-MAD, 21 runs (107 to 151 atoms): 1 to 2,451 s each on 8 vCPUs (AMD EPYC, Intel Xeon).", "search for forms and paths on the learned potential PET-MAD, 2 runs (149 to 151 atoms): 4,885 to 5,089 s each on 16 vCPUs (AMD EPYC).", "force constants on the learned potential PET-MAD, from which DFT's optimiser starts, 19 runs (149 to 151 atoms): 56 to 278 s each on 8 vCPUs (AMD EPYC, Intel Xeon).", "r²SCAN relaxations of forms, paths and saddles in the DFT code, 25 runs (149 to 151 atoms): 14 to 135 s each on one H100.", "r²SCAN single point, with a search for lower electronic states, in the DFT code, 27 runs (107 to 151 atoms): 42 to 103 s each on one H100.", "PBEsol stresses of the perfect crystal, for its lattice, in the DFT code (1 atoms): 5 s on 16 vCPUs (AMD EPYC).", "PBEsol single point, with a search for lower electronic states, in the DFT code, 7 runs (149 to 151 atoms): 25 to 34 s each on one H100.", "RPBE stresses of the perfect crystal, for its lattice, in the DFT code (1 atoms): 5 s on 16 vCPUs (AMD EPYC).", "RPBE single point, with a search for lower electronic states, in the DFT code, 7 runs (149 to 151 atoms): 27 to 35 s each on one H100.", "r²SCAN single point, with a search for lower electronic states, in the DFT code, 2 runs (108 to 150 atoms): 49 to 64 s each on one H200.", "PBEsol single point, with a search for lower electronic states, in the DFT code (150 atoms): 604 s on 16 vCPUs (AMD EPYC).", "RPBE single point, with a search for lower electronic states, in the DFT code (150 atoms): 713 s on 16 vCPUs (Intel Xeon 6975P-C).", "r²SCAN relaxations of forms, paths and saddles in the DFT code, 5 runs (107 to 108 atoms): 485 to 994 s each on 8 vCPUs (AMD EPYC 9755).", "PBEsol single point, with a search for lower electronic states, in the DFT code, 5 runs (107 to 108 atoms): 180 to 297 s each on 8 vCPUs (AMD EPYC, AMD EPYC 9755).", "RPBE single point, with a search for lower electronic states, in the DFT code, 5 runs (107 to 108 atoms): 248 to 335 s each on 8 vCPUs (AMD EPYC, AMD EPYC 9755)."]}